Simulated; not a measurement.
{"material": "amorphous As₂₁S₇₉", "family": "chalcogenide glasses", "design": {"Ge": 0, "As": 21, "Sb": 0, "Si": 0, "Ga": 0, "chalcogens": {"S": 100}}, "nominal_atomic_percent": {"As": 21, "S": 79.0}, "method": "One small cell of this glass, which a learned potential quenched from the melt. r²SCAN-D3 in the DFT code relaxed the atoms without spin, in a cell whose volume the potential had set, and HSE06 was run on the result. A gap lies between a cell's highest filled and lowest empty levels at Γ. The gap without tail states leaves about four orbitals per hundred atoms out of each band. The formation energy is from the elements' crystals, with no correction. The quench is many orders of magnitude faster than any real melt's, and the glass has no hydrogen or pores, so a deposited film may be denser or lighter. This composition may crystallise or unmix when it is really melted. In tests r²SCAN-D3 lowered the potential's resting cells by 20 to 75 meV/atom, so the potential's structures are approximate.", "check_against_measurements": "None of these values has been checked against measurements.", "atoms_in_the_cell": {"As": 18, "S": 65}, "shows_crystalline_order": false, "formation_energy_ev_per_atom": 0.021, "r2scan_gap_ev": 0.877, "r2scan_gap_without_tail_states_ev": 2.085, "hse06_gap_ev": 1.351, "hse06_gap_without_tail_states_ev": 2.802, "relaxation": {"converged": true, "steps": 38, "energy_change_ev": -3.907, "largest_force_left_ev_per_angstrom": 0.065}, "structure_from_the_learned_potential": {"cubic_cell_side_angstrom": 13.161, "positions_angstrom": {"As": [[5.666, 5.585, 9.3], [7.514, 1.512, 1.61], [11.156, 7.971, 0.692], [2.758, 8.335, 5.514], [6.989, 3.853, 12.797], [7.737, 8.981, 10.517], [3.496, 11.317, 2.709], [8.354, 11.92, 11.464], [4.02, 12.96, 5.963], [4.558, 1.524, 12.988], [1.222, 9.459, 3.807], [0.865, 3.236, 0.265], [11.457, 6.058, 10.913], [10.47, 2.733, 4.846], [2.186, 4.879, 6.513], [6.511, 9.874, 2.49], [9.227, 0.832, 8.738], [13.102, 3.16, 9.965]], "S": [[11.954, 7.387, 2.763], [8.665, 5.734, 11.263], [10.32, 7.863, 3.94], [6.105, 0.519, 6.524], [2.732, 1.281, 7.204], [3.671, 13.126, 11.501], [4.43, 4.39, 6.319], [8.705, 4.01, 4.092], [8.599, 2.26, 12.917], [11.467, 3.851, 11.382], [8.432, 2.96, 9.089], [8.309, 3.754, 7.185], [1.395, 3.349, 4.981], [9.355, 10.87, 1.31], [9.593, 10.275, 10.477], [12.443, 5.651, 7.773], [1.14, 1.569, 5.968], [6.132, 0.027, 0.583], [1.558, 1.364, 1.45], [1.412, 9.284, 10.685], [11.196, 11.639, 6.741], [8.337, 7.468, 12.185], [7.011, 7.888, 3.517], [8.57, 5.795, 7.486], [1.108, 10.973, 9.553], [3.421, 9.229, 11.127], [4.535, 6.013, 12.815], [11.343, 11.072, 1.895], [5.538, 6.719, 2.699], [6.25, 1.414, 4.649], [5.644, 2.649, 11.378], [2.058, 10.616, 7.774], [11.225, 3.954, 1.98], [6.662, 10.442, 11.847], [12.464, 0.933, 9.889], [0.187, 6.16, 9.545], [6.018, 3.238, 1.667], [2.663, 9.294, 2.09], [6.732, 6.665, 7.579], [12.317, 9.932, 0.507], [2.645, 12.017, 12.846], [4.276, 1.051, 4.074], [9.318, 4.676, 2.255], [9.401, 0.738, 5.192], [4.854, 3.748, 8.202], [11.969, 3.657, 7.909], [5.512, 7.432, 0.738], [0.93, 13.042, 0.196], [3.708, 6.717, 9.051], [2.011, 6.348, 4.787], [5.145, 10.638, 4.146], [2.438, 4.376, 1.502], [1.204, 8.849, 7.097], [2.627, 6.075, 0.373], [11.132, 12.767, 5.034], [2.002, 2.985, 11.572], [9.993, 10.024, 6.355], [7.434, 12.919, 9.638], [8.341, 11.063, 3.112], [11.175, 2.074, 2.794], [11.302, 8.583, 5.634], [1.799, 11.618, 4.198], [12.668, 6.751, 12.713], [4.352, 8.631, 9.393], [10.565, 0.862, 10.615]]}}, "structure_relaxed_by_dft": {"cubic_cell_side_angstrom": 13.161, "positions_angstrom": {"As": [[6.095, 6.338, 9.259], [7.353, 1.252, 1.316], [10.791, 7.716, 1.464], [2.415, 8.899, 5.809], [6.693, 3.347, 12.164], [8.332, 8.889, 10.362], [3.549, 11.245, 2.706], [9.099, 11.766, 11.316], [4.3, 0.061, 6.183], [4.302, 1.035, 12.771], [1.052, 9.828, 3.928], [0.643, 3.223, 0.433], [11.455, 6.168, 11.218], [11.238, 2.153, 4.072], [2.435, 5.379, 6.748], [6.312, 9.79, 2.384], [9.671, 1.047, 8.867], [0.316, 3.398, 10.026]], "S": [[11.935, 7.258, 3.409], [9.242, 5.826, 11.631], [10.337, 7.199, 4.753], [6.423, 0.909, 6.135], [3.117, 1.662, 7.551], [3.148, 12.734, 11.43], [4.672, 5.068, 6.48], [9.748, 3.913, 4.385], [8.439, 1.951, 12.581], [11.589, 3.902, 11.136], [8.187, 2.754, 9.227], [8.382, 3.652, 7.401], [1.738, 3.704, 5.29], [9.128, 11.64, 1.594], [10.27, 10.069, 10.313], [12.19, 4.973, 6.557], [1.441, 2.052, 6.469], [5.976, 12.823, 0.407], [1.407, 1.426, 1.637], [1.351, 8.713, 10.517], [10.743, 11.519, 7.121], [8.664, 7.679, 12.262], [7.19, 7.734, 2.955], [9.061, 5.556, 7.772], [0.674, 10.572, 10.018], [3.202, 8.815, 11.417], [4.266, 5.496, 12.793], [11.024, 11.021, 2.203], [5.598, 6.579, 2.49], [5.92, 2.026, 4.448], [5.26, 2.011, 10.991], [1.411, 11.05, 8.147], [10.832, 3.865, 1.416], [7.274, 10.431, 11.628], [12.898, 1.134, 9.775], [12.771, 6.233, 7.924], [5.931, 3.04, 1.136], [2.335, 9.403, 2.115], [7.442, 6.773, 7.464], [11.742, 9.708, 0.832], [2.059, 11.915, 12.979], [4.099, 1.02, 4.154], [9.126, 4.343, 2.462], [10.043, 0.316, 4.636], [5.064, 4.483, 8.405], [11.725, 3.206, 7.233], [5.594, 6.81, 0.35], [0.532, 13.123, 0.456], [4.547, 7.83, 8.507], [1.985, 6.806, 5.054], [5.026, 10.222, 4.177], [1.882, 4.767, 1.676], [0.515, 9.706, 6.877], [2.359, 6.13, 0.258], [11.585, 12.336, 5.464], [1.865, 3.188, 11.728], [9.439, 10.067, 6.496], [8.11, 12.726, 9.527], [7.902, 11.199, 3.175], [10.811, 1.861, 1.849], [10.614, 8.323, 6.407], [1.956, 11.921, 4.192], [12.291, 6.602, 0.183], [4.541, 9.302, 9.922], [11.106, 0.835, 10.681]]}}, "run_times": ["a learned potential's quench at 0.5 K/ps in LAMMPS, 4 melts to a run, 4 runs (400 atoms): 3,907 to 7,066 s each on 4 vCPUs (AMD EPYC, Intel Xeon).", "a learned potential's quench of 6 small cells in LAMMPS (78 atoms): 296 s on 4 vCPUs (Intel Xeon).", "r²SCAN-D3 relaxation, 6 runs (77 to 83 atoms): 158 to 377 s each on 16 vCPUs (AMD EPYC, Intel Xeon).", "r²SCAN-D3 single point, 6 runs (77 to 83 atoms): 6 to 18 s each on 16 vCPUs (AMD EPYC, Intel Xeon).", "HSE06 single point, 6 runs (77 to 83 atoms): 15 to 34 s each on 16 vCPUs (AMD EPYC, Intel Xeon)."]}